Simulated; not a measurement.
{"material": "P4mm PbTiO₃(210) on P6₃/mmc SrAgP(10-10)", "family": "junctions of semiconductors and insulators", "design": {"substrate": "SrAgP", "film": "PbTiO3", "fit": 1}, "method": "One abrupt interface between two stoichiometric slabs in vacuum, at 0 K, with the film strained to the substrate. Indices are on the axes of each space group's standard setting. Each crystal was relaxed beforehand in r²SCAN+rVV10 in VASP. The learned potential PET-MAD ranked its faces and endings, and with D3 chose the arrangement, and but for magnetic metals and some other magnets set the film's thinning and inner displacements and each slab's far face, which DFT holds as they are. r²SCAN+rVV10 in our DFT code (PAW, 480 eV, dipole correction) relaxed up to 6 Å on each side of the interface, and the same atoms of each slab alone, for up to three pairs of endings. The values are those of the pair with the highest work of separation less the cost of its two cuts, which is the potential's less what the bare slabs gain in DFT. Band edges are those of the unstrained bulk crystals in HSE06, plus any spin–orbit shift from r²SCAN in VASP, lined up by the atoms' potentials in each slab's middle, and followed to the interface along any field there.", "check_against_measurements": {"summary": "The valence offsets were compared with published measurements on 103 pairs, whatever face was measured, and the conduction offsets on 40, many of them derived from measured gaps. They were 0.91 and 0.93 eV off (root mean square). Half of the valence offsets were within 0.38 eV, but 19 missed by over 1 eV, and the worst by 3.9 eV. Sorted afterwards, those with a face that is said to be made neutral by a partly filled plane, or with a warning of a field, did no better than predicting no change, and those with a gap of over 6 eV were about 1.2 eV off. The work and the dipole are unchecked. About a fifth of the library was added after this comparison: most of its magnets, ordered alloys and semimetals, every crystal of over 24 atoms, and those with Pr, Nd or a noble gas.", "properties": {"valence offset": {"bar": "missed, with a mean error in a change of 0.92 eV, against a bar of 0.35 and 1.76 for predicting no change", "least_change_taken_as_resolved": "0.95 eV"}, "conduction offset": {"bar": "missed, with a mean error in a change of 0.70 eV, against a bar of 0.35 and 1.42 for predicting no change", "least_change_taken_as_resolved": "0.95 eV"}}}, "warnings": ["Nothing tests how far the two crystals would react in time, or whether this interface could be grown. Other faces, endings or oxygen contents can give very different values."], "caution": "Some of these results are doubtful; see the notes after them.", "substrate": {"formula": "SrAgP", "space_group": "P6_3/mmc", "lattice_lengths_A": [4.394, 4.394, 8.251], "face": "(10-10)", "cells_in_the_ending": 1, "outer_planes_before_relaxing": "Ag, P at 1.3 Å, Sr₂ at 2.5 Å", "on_the_relaxed_bare_face": "each element's outermost atom lies at a depth of 0.0 Å for Ag, 1.0 Å for P and 2.3 Å for Sr", "hse06_gap_eV": 0.94, "r2scan_rvv10_gap_without_spin_orbit_coupling_eV": 0.6, "spin_orbit_coupling_included": true, "bare_ionisation_energy_eV": 3.63, "bare_electron_affinity_eV": 2.69}, "film": {"formula": "PbTiO3", "space_group": "P4mm", "lattice_lengths_A": [3.895, 3.895, 4.133], "face": "(210)", "cells_in_the_ending": 1, "outer_planes_before_relaxing": "TiO₂, PbO at 0.9 Å, TiO₂ at 1.7 Å, PbO at 2.6 Å", "on_the_relaxed_bare_face": "each element's outermost atom lies at a depth of 0.0 Å for O, 0.6 Å for Ti and 1.2 Å for Pb", "note": "The lattice lengths are the unstrained crystal's, and the bare levels the strained film's.", "hse06_gap_eV": 2.86, "r2scan_rvv10_gap_without_spin_orbit_coupling_eV": 2.0, "spin_orbit_coupling_included": true, "bare_ionisation_energy_eV": 6.14, "bare_electron_affinity_eV": 3.29}, "fit": "2 cells of PbTiO₃(210) on 2 of SrAgP(10-10), with [001] along [0001], in 72.5 Å² and 182 atoms; the film is strained by +0.9% and −0.2% in the plane and +0.1% along its normal", "values": {"valence_offset_eV": -2.55, "conduction_offset_eV": -0.63, "work_of_separation_J_per_m2": 0.94, "shortest_distance_across_A": 2.36, "interface_dipole_eV": -0.03, "alignment": "staggered (type II), with the lower conduction edge in PbTiO₃ and the higher valence edge in SrAgP"}, "standard_errors": {"valence_offset_eV": 0.2, "conduction_offset_eV": 0.2, "interface_dipole_eV": 0.2}, "definitions": {"valence_offset_eV": "The film's valence edge less the substrate's.", "conduction_offset_eV": "The film's conduction edge less the substrate's.", "work_of_separation_J_per_m2": "The energy to part the interface into two relaxed slabs, with the film still strained.", "shortest_distance_across_A": "The shortest distance between an atom of the substrate and one of the film.", "interface_dipole_eV": "How far joining raises the film's levels against the substrate's, from where a common vacuum level puts them.", "standard_errors": "Rough allowances for tied endings, a field in a slab, charge in r²SCAN's bands or a semimetal's gap on the k-mesh. They aren't statistical, and leave out the method's own error."}, "search": ["the learned potential PET-MAD, with D3's dispersion, relaxed 32 placings of 2 pairs of endings, and has a work of separation of 1.01 J/m² for this one", "SrAgP ends, before relaxing and in one cell of its face, in Ag, P at 1.3 Å, Sr₂ at 2.5 Å", "PbTiO₃ ends, before relaxing and in one cell of its face, in TiO₂, PbO at 0.9 Å, TiO₂ at 1.7 Å, PbO at 2.6 Å"], "other_endings": ["in the same DFT with PbTiO₃ ending in PbO, TiO₂ at 0.9 Å, PbO at 1.7 Å, TiO₂ at 2.6 Å, which ranks 0.37 J/m² behind: valence offset −2.31 eV, conduction offset −0.39 eV, dipole +0.14 eV and work of separation 0.59 J/m², with a bare ionisation energy of 6.08 eV for PbTiO₃ and O–Ag nearest across (its joined cell's furthest atom, of Pb, moved 1.56 Å; less sure, for charge in r²SCAN's own bands and a rearranged joined cell)"], "bonding": "shortest distance across 2.36 Å (O–Ag, the film's atom first); contacts within 1.17 times their covalent radii and 0.7 Å of both atoms' shortest: O–Ag 2.8 per nm² at 2.36 Å, O–Sr 2.8 per nm² at 2.40–2.94 Å, Ti–P 1.4 per nm² at 2.61 Å, Ti–Ag 1.4 per nm² at 2.69 Å, Pb–Ag 1.4 per nm² at 2.86 Å", "structure": {"cell_A": [[0.0, 8.251, 0.0], [-8.788, 0.0, 0.0], [0.0, 0.0, 57.6]], "symbols": "Ag P Sr Sr Ag P Ag P Sr Sr Ag P Ag P Sr Sr Ag P Ag P Sr Sr Ag P Ag P Sr Sr Ag P Ag P Sr Sr P Ag Ag P Sr Sr Ag P Ag P Sr Sr Ag P Ag P Sr Sr Ag P Ag P Sr Sr Ag P Ag P Sr Sr Ag P Ag P Sr Sr P Ag Pb O Ti O O Pb O Ti O O Pb O Ti O O Pb O Ti O O Pb O Ti O O Pb O Ti O O Pb O Ti O O Pb O Ti O O Pb O Ti O O Pb O Ti O O Pb O Ti O O Pb O Ti O O Pb O Ti O O Pb O Ti O O Pb O Ti O O Pb O Ti O O Pb O Ti O O Pb O Ti O O Pb O Ti O O Pb O Ti O O Pb O Ti O O Pb O Ti O O", "substrate_atoms": 72, "positions_from_the_learned_potential_A": [[-2.2, 6.19, 7.29], [-4.39, 6.18, 8.27], [-2.19, 0.01, 9.6], [-2.2, 4.12, 9.6], [-0.0, 6.19, 10.8], [-0.0, 2.06, 10.7], [-2.19, 2.06, 12.06], [-2.2, 6.19, 12.06], [-0.0, 0.0, 13.33], [-0.0, 4.13, 13.33], [-2.2, 6.19, 14.59], [-2.2, 2.06, 14.59], [-4.39, 2.06, 15.86], [-4.39, 6.19, 15.86], [-2.2, 0.0, 17.13], [-2.2, 4.13, 17.13], [-0.0, 6.19, 18.4], [-0.0, 2.06, 18.4], [-2.2, 2.06, 19.67], [-2.2, 6.19, 19.67], [-0.0, 0.0, 20.94], [-0.0, 4.13, 20.94], [-2.2, 6.19, 22.2], [-2.2, 2.06, 22.2], [-4.39, 2.06, 23.47], [-4.39, 6.19, 23.47], [-2.2, 0.0, 24.74], [-2.2, 4.13, 24.74], [-0.01, 6.31, 26.03], [-0.01, 2.05, 25.94], [-2.12, 1.94, 27.32], [-2.23, 6.2, 27.32], [-4.44, 8.22, 28.47], [-4.45, 4.17, 28.61], [-2.07, 1.83, 29.85], [-4.26, 2.0, 30.79], [-6.59, 6.19, 7.29], [-8.79, 6.18, 8.27], [-6.59, 0.01, 9.6], [-6.59, 4.12, 9.6], [-4.4, 6.19, 10.8], [-4.39, 2.06, 10.7], [-6.59, 2.06, 12.06], [-6.59, 6.19, 12.06], [-4.39, 0.0, 13.33], [-4.39, 4.13, 13.33], [-6.59, 6.19, 14.59], [-6.59, 2.06, 14.59], [-8.79, 2.06, 15.86], [-8.79, 6.19, 15.86], [-6.59, 0.0, 17.13], [-6.59, 4.13, 17.13], [-4.39, 6.19, 18.4], [-4.39, 2.06, 18.4], [-6.59, 2.06, 19.67], [-6.59, 6.19, 19.67], [-4.39, 0.0, 20.94], [-4.39, 4.13, 20.94], [-6.59, 6.19, 22.2], [-6.59, 2.06, 22.2], [-8.79, 2.06, 23.47], [-8.79, 6.19, 23.47], [-6.59, 0.0, 24.74], [-6.59, 4.13, 24.74], [-4.39, 6.16, 26.01], [-4.35, 2.07, 26.03], [-6.64, 2.01, 27.16], [-6.58, 6.2, 27.32], [-0.02, 7.88, 29.0], [-8.78, 4.19, 28.29], [-6.49, 2.02, 29.58], [-8.62, 2.49, 30.64], [-7.23, 7.02, 49.89], [-2.32, 1.01, 50.31], [-1.04, 0.72, 49.15], [-0.74, 7.15, 49.26], [-5.33, 1.05, 49.3], [-3.54, 6.62, 49.11], [-7.91, 1.0, 48.8], [-6.13, 0.8, 47.69], [-6.38, 7.21, 47.72], [-1.93, 1.04, 47.57], [-0.09, 6.84, 46.57], [-4.58, 1.04, 46.65], [-2.81, 0.74, 45.86], [-2.82, 7.23, 45.81], [-7.27, 1.07, 45.89], [-5.34, 6.79, 45.0], [-1.06, 1.08, 44.99], [-8.01, 0.76, 44.12], [-8.13, 7.24, 44.12], [-3.71, 1.08, 44.13], [-1.82, 6.79, 43.25], [-6.34, 1.08, 43.25], [-4.49, 0.76, 42.38], [-4.62, 7.24, 42.38], [-0.19, 1.08, 42.39], [-7.1, 6.79, 41.51], [-2.82, 1.08, 41.5], [-0.98, 0.76, 40.63], [-1.1, 7.24, 40.64], [-5.46, 1.08, 40.64], [-3.58, 6.79, 39.76], [-8.09, 1.08, 39.76], [-6.25, 0.76, 38.89], [-6.38, 7.24, 38.89], [-1.95, 1.08, 38.9], [-0.07, 6.79, 38.02], [-4.58, 1.08, 38.01], [-2.73, 0.76, 37.14], [-2.86, 7.24, 37.15], [-7.22, 1.08, 37.15], [-5.39, 6.73, 36.27], [-1.07, 1.08, 36.19], [-8.02, 0.8, 35.39], [-8.08, 7.28, 35.35], [-3.67, 1.15, 35.48], [-1.94, 6.83, 34.79], [-6.29, 1.11, 34.67], [-4.57, 0.66, 33.74], [-4.6, 7.11, 33.8], [-0.11, 1.11, 33.46], [-6.77, 6.82, 32.72], [-2.8, 0.88, 32.99], [-1.28, 0.75, 32.11], [-0.87, 7.34, 31.48], [-5.56, 0.85, 32.25], [-7.23, 2.9, 49.89], [-2.32, 5.14, 50.31], [-1.04, 4.85, 49.15], [-0.74, 3.02, 49.26], [-5.33, 5.18, 49.3], [-3.54, 2.49, 49.11], [-7.91, 5.13, 48.8], [-6.13, 4.93, 47.69], [-6.38, 3.08, 47.72], [-1.93, 5.16, 47.57], [-0.09, 2.71, 46.57], [-4.58, 5.17, 46.65], [-2.81, 4.86, 45.86], [-2.82, 3.11, 45.81], [-7.27, 5.2, 45.89], [-5.34, 2.67, 45.0], [-1.06, 5.2, 44.99], [-8.01, 4.89, 44.12], [-8.13, 3.11, 44.12], [-3.71, 5.2, 44.13], [-1.82, 2.67, 43.25], [-6.34, 5.2, 43.25], [-4.49, 4.89, 42.38], [-4.62, 3.11, 42.38], [-0.19, 5.2, 42.39], [-7.1, 2.67, 41.51], [-2.82, 5.2, 41.5], [-0.98, 4.89, 40.63], [-1.1, 3.11, 40.64], [-5.46, 5.2, 40.64], [-3.58, 2.67, 39.76], [-8.09, 5.2, 39.76], [-6.25, 4.89, 38.89], [-6.38, 3.11, 38.89], [-1.95, 5.2, 38.9], [-0.07, 2.67, 38.02], [-4.58, 5.2, 38.01], [-2.73, 4.89, 37.14], [-2.86, 3.11, 37.15], [-7.22, 5.2, 37.15], [-5.38, 2.69, 36.33], [-1.03, 5.22, 36.24], [-7.97, 4.9, 35.36], [-8.09, 3.13, 35.35], [-3.58, 5.2, 35.39], [-2.04, 2.75, 34.67], [-6.31, 5.19, 34.54], [-4.4, 4.92, 33.42], [-4.51, 3.11, 33.65], [-0.06, 5.27, 33.53], [-6.78, 2.78, 32.84], [-2.7, 5.13, 32.59], [-1.01, 5.53, 31.99], [-0.25, 4.84, 30.57], [-5.43, 5.14, 31.96]], "relaxed_positions_A": [[-2.2, 6.19, 7.29], [-4.39, 6.18, 8.27], [-2.19, 0.01, 9.6], [-2.2, 4.12, 9.6], [-0.0, 6.19, 10.8], [-0.0, 2.06, 10.7], [-2.19, 2.06, 12.06], [-2.2, 6.19, 12.06], [0.0, 0.0, 13.33], [0.0, 4.13, 13.33], [-2.2, 6.19, 14.59], [-2.2, 2.06, 14.59], [-4.39, 2.06, 15.86], [-4.39, 6.19, 15.86], [-2.2, 0.0, 17.13], [-2.2, 4.13, 17.13], [0.0, 6.19, 18.4], [0.0, 2.06, 18.4], [-2.2, 2.06, 19.67], [-2.2, 6.19, 19.67], [0.0, 0.0, 20.94], [0.0, 4.13, 20.94], [-2.2, 6.19, 22.2], [-2.2, 2.06, 22.2], [-4.39, 2.06, 23.47], [-4.39, 6.19, 23.47], [-2.2, 0.0, 24.74], [-2.2, 4.13, 24.74], [-0.01, 6.28, 25.99], [-0.02, 2.03, 25.99], [-2.15, 2.0, 27.33], [-2.22, 6.2, 27.34], [-4.41, 8.22, 28.51], [-4.46, 4.22, 28.54], [-2.09, 1.82, 29.89], [-4.28, 2.18, 30.81], [-6.59, 6.19, 7.29], [-8.79, 6.18, 8.27], [-6.59, 0.01, 9.6], [-6.59, 4.12, 9.6], [-4.4, 6.19, 10.8], [-4.39, 2.06, 10.7], [-6.59, 2.06, 12.06], [-6.59, 6.19, 12.06], [-4.39, 0.0, 13.33], [-4.39, 4.13, 13.33], [-6.59, 6.19, 14.59], [-6.59, 2.06, 14.59], [-8.79, 2.06, 15.86], [-8.79, 6.19, 15.86], [-6.59, 0.0, 17.13], [-6.59, 4.13, 17.13], [-4.39, 6.19, 18.4], [-4.39, 2.06, 18.4], [-6.59, 2.06, 19.67], [-6.59, 6.19, 19.67], [-4.39, 0.0, 20.94], [-4.39, 4.13, 20.94], [-6.59, 6.19, 22.2], [-6.59, 2.06, 22.2], [-8.79, 2.06, 23.47], [-8.79, 6.19, 23.47], [-6.59, 0.0, 24.74], [-6.59, 4.13, 24.74], [-4.39, 6.2, 25.99], [-4.35, 2.08, 26.05], [-6.62, 2.05, 27.16], [-6.58, 6.23, 27.33], [0.02, 8.02, 28.78], [-8.78, 4.25, 28.34], [-6.46, 2.02, 29.6], [-8.61, 2.36, 30.58], [-7.24, 7.0, 49.89], [-2.33, 0.99, 50.31], [-1.05, 0.69, 49.14], [-0.75, 7.12, 49.26], [-5.34, 1.02, 49.29], [-3.55, 6.59, 49.11], [-7.92, 0.97, 48.8], [-6.14, 0.78, 47.69], [-6.39, 7.18, 47.72], [-1.94, 1.01, 47.57], [-0.1, 6.81, 46.56], [-4.59, 1.01, 46.65], [-2.82, 0.71, 45.86], [-2.83, 7.21, 45.81], [-7.28, 1.05, 45.89], [-5.35, 6.77, 44.99], [-1.07, 1.05, 44.99], [-8.02, 0.73, 44.12], [-8.14, 7.21, 44.12], [-3.72, 1.05, 44.13], [-1.84, 6.77, 43.25], [-6.35, 1.05, 43.24], [-4.5, 0.73, 42.37], [-4.63, 7.21, 42.38], [-0.2, 1.05, 42.38], [-7.11, 6.77, 41.5], [-2.83, 1.05, 41.5], [-0.99, 0.73, 40.63], [-1.11, 7.21, 40.63], [-5.48, 1.05, 40.64], [-3.59, 6.77, 39.76], [-8.1, 1.05, 39.75], [-6.26, 0.73, 38.88], [-6.39, 7.21, 38.89], [-1.96, 1.05, 38.89], [-0.08, 6.77, 38.01], [-4.59, 1.05, 38.01], [-2.74, 0.73, 37.14], [-2.87, 7.21, 37.14], [-7.23, 1.05, 37.15], [-5.42, 6.71, 36.25], [-1.07, 1.04, 36.2], [-8.01, 0.77, 35.37], [-8.08, 7.25, 35.35], [-3.67, 1.1, 35.48], [-1.97, 6.79, 34.78], [-6.28, 1.05, 34.67], [-4.58, 0.63, 33.71], [-4.61, 7.07, 33.8], [-0.1, 1.09, 33.43], [-6.77, 6.79, 32.69], [-2.79, 0.79, 33.0], [-1.27, 0.67, 32.09], [-0.85, 7.26, 31.48], [-5.56, 0.78, 32.23], [-7.24, 2.87, 49.89], [-2.33, 5.11, 50.31], [-1.05, 4.82, 49.14], [-0.75, 3.0, 49.26], [-5.34, 5.15, 49.29], [-3.55, 2.46, 49.11], [-7.92, 5.1, 48.8], [-6.14, 4.9, 47.69], [-6.39, 3.05, 47.72], [-1.94, 5.14, 47.57], [-0.1, 2.69, 46.56], [-4.59, 5.14, 46.65], [-2.82, 4.84, 45.86], [-2.83, 3.08, 45.81], [-7.28, 5.17, 45.89], [-5.35, 2.64, 44.99], [-1.07, 5.18, 44.99], [-8.02, 4.86, 44.12], [-8.14, 3.09, 44.12], [-3.72, 5.18, 44.13], [-1.84, 2.64, 43.25], [-6.35, 5.18, 43.24], [-4.5, 4.86, 42.37], [-4.63, 3.09, 42.38], [-0.2, 5.18, 42.38], [-7.11, 2.64, 41.5], [-2.83, 5.18, 41.5], [-0.99, 4.86, 40.63], [-1.11, 3.09, 40.63], [-5.48, 5.18, 40.64], [-3.59, 2.64, 39.76], [-8.1, 5.18, 39.75], [-6.26, 4.86, 38.88], [-6.39, 3.09, 38.89], [-1.96, 5.18, 38.89], [-0.08, 2.64, 38.01], [-4.59, 5.18, 38.01], [-2.74, 4.86, 37.14], [-2.87, 3.09, 37.14], [-7.23, 5.18, 37.15], [-5.38, 2.66, 36.28], [-1.04, 5.19, 36.26], [-7.98, 4.86, 35.35], [-8.11, 3.09, 35.37], [-3.59, 5.15, 35.4], [-2.02, 2.69, 34.63], [-6.3, 5.13, 34.57], [-4.43, 4.86, 33.46], [-4.5, 3.04, 33.65], [-0.07, 5.22, 33.57], [-6.78, 2.77, 32.73], [-2.72, 5.09, 32.65], [-1.03, 5.47, 32.03], [-0.27, 4.67, 30.69], [-5.46, 5.06, 31.99]], "largest_force_eV_per_A": 0.021}, "notes_on_the_results": {"warnings": ["In r²SCAN's narrower gaps the two crystals' bands overlap, so charge that passes between them may make the offsets too small.", "The joined cell has rearranged, moving an atom of O in PbTiO₃ by 2.2 Å, and another search could end elsewhere."]}, "run_times": ["structure search with the learned potential PET-MAD and D3 (182 atoms): 649 s on 16 vCPUs (AMD EPYC).", "r²SCAN+rVV10 potentials and edges of a bulk crystal in our DFT code, 2 runs (5 to 6 atoms): 4 s each on 16 vCPUs (AMD EPYC).", "HSE06 band edges of a bulk crystal in our DFT code, 2 runs (5 to 6 atoms): 10 to 20 s each on 16 vCPUs (AMD EPYC, Intel Xeon).", "r²SCAN+rVV10 relaxation of a slab in our DFT code, 5 runs (72 to 182 atoms): 49 to 915 s each on 16 vCPUs (AMD EPYC, Intel Xeon).", "r²SCAN+rVV10 single point of a slab in our DFT code, 2 runs (182 atoms): 346 to 458 s each on 60 vCPUs (Intel Xeon).", "r²SCAN+rVV10 single point of a slab in our DFT code, 3 runs (72 to 110 atoms): 63 to 182 s each on 16 vCPUs (AMD EPYC, Intel Xeon)."]}